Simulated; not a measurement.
{"formula": "HfZr4Ge4", "space_group": "P4_12_12", "property": "orbital make-up of the electronic states", "method": {"name": "r²SCAN, with Löwdin's projections of the states", "program": "our DFT code", "known_error": "In our tests on 61 crystals, our DFT code and VASP agreed within 0.05 eV on a centre and 1 point on a share nine times in ten, but another choice of orbitals often changes a share by 10 to 60% of itself, and typically moves a centre by 0.1 eV, or by 0.3 for an early metal's d and 0.7 for a metal's p."}, "notes": ["Our DFT code projects the states on free atoms' orbitals, made orthogonal by Löwdin's method, and our own script averages over energy, so counts and shares are approximate.", "A shell's centre is the mean energy of the middle 80% of its filled states, over all its element's atoms, and its marks are the means around their 10% and 90% points. Its count includes its share of the bonds, so a formally empty shell has one too.", "Energies are from the Fermi level, and states are counted down to −17 eV. A shell may have gaps between its marks, so its centre is a mean and needn't be a level. Weight in a distant band can pull a mark far out, and the centre too.", "Densities of states are of both spins, and are converged to about 5%, except beside narrow peaks and in dips. Those at the Fermi level are averaged over about 0.1 eV, so beside a steep edge they take in its tail.", "The rest of the states lies in shells that aren't named, such as most elements' outer s, or in no orbital, as between the atoms. Most metals' empty p shells aren't projected on, so their neighbours' counts and shares take in part of that weight.", "These states are calculated without spin–orbit coupling, which would split Hf 5d."], "values": {"filled_shells": {"Hf 5d": {"electrons_per_atom": 3.2, "centre_eV": -1.96, "lower_mark_eV": -6.5, "upper_mark_eV": -0.3}, "Zr 4d": {"electrons_per_atom": 3.1, "centre_eV": -2.0, "lower_mark_eV": -6.1, "upper_mark_eV": -0.3}, "Ge 4s": {"electrons_per_atom": 1.3, "centre_eV": -9.0, "lower_mark_eV": -10.4, "upper_mark_eV": -6.4}, "Ge 4p": {"electrons_per_atom": 3.0, "centre_eV": -2.97, "lower_mark_eV": -5.3, "upper_mark_eV": -1.4}}, "states_at_the_fermi_level_per_eV_per_atom": 0.6, "mean_states_per_eV_per_atom_in_ranges_from_the_fermi_level": {"−1.5 to 0 eV": 0.62, "−0.3 to 0 eV": 0.58, "0 to 0.3 eV": 0.43, "0 to 1.5 eV": 0.38}, "shares_at_the_fermi_level_percent": {"Zr 4d": 69, "Hf 5d": 16, "Ge 4p": 9, "Ge 4s": 1, "the rest": 5}, "states_at_the_fermi_level_per_eV_per_atom_of_its_element": {"Hf 5d": 0.85, "Zr 4d": 0.93, "Ge 4s": 0.008, "Ge 4p": 0.12}}, "structure": {"cell": {"a": 7.238, "c": 13.161}, "sites": [["Hf", "4a", 0.1712, 0.1712, 0], ["Zr", "8b", 0.0006, 0.344, 0.2197], ["Zr", "8b", 0.001, 0.8453, 0.1235], ["Ge", "8b", 0.0377, 0.3024, 0.8176], ["Ge", "8b", 0.1412, 0.8009, 0.9224]], "relaxed_in": "r²SCAN", "starting_structure": "a guess, made by putting other elements into another crystal's structure, and relaxing or resizing it with learned potentials"}, "ground_state": {"method": "r²SCAN", "program": "our DFT code", "energy_above_hull_meV_per_atom": 1, "magnetic_order": "none"}, "notes_on_the_results": {"notes": ["Within 1.5 eV of the Fermi level the density of states, per eV and atom and averaged over about 0.1 eV, is highest (0.82) at −0.45 eV. It stays above half of that from −1.33 to +0.13 eV. Within 1.5 eV of the Fermi level it is lowest (0.15) at +0.60 eV."]}, "run_times": {"this_property": ["Our DFT code, r²SCAN single point with density of states (36 atoms, 75 k-points, 405-point k-mesh for the density of states): 7.5 min on 16 vCPUs (Intel Xeon)."]}}